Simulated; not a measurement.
{"material": "Fd-3m YPt₂(100) on P4₂/mbc PdSe(001)", "family": "metals on semiconductors and insulators", "design": {"substrate": "PdSe", "film": "YPt2", "fit": 1}, "method": "One abrupt interface between two stoichiometric slabs in vacuum, at 0 K, with the film strained to the substrate. Indices are on the axes of each space group's standard setting. Each crystal was relaxed beforehand in r²SCAN+rVV10 in VASP. The learned potential PET-MAD ranked its faces and endings, and with D3 chose the arrangement, and but for magnetic metals and some other magnets set the film's thinning and inner displacements and each slab's far face, which DFT holds as they are. r²SCAN+rVV10 in our DFT code (PAW, 480 eV, dipole correction) relaxed up to 6 Å on each side of the interface, and the same atoms of each slab alone, for up to three pairs of endings. The values are those of the pair with the highest work of separation less the cost of its two cuts, which is the potential's less what the bare slabs gain in DFT. Band edges are those of the unstrained bulk crystals in HSE06, plus any spin–orbit shift from r²SCAN in VASP, lined up by the atoms' potentials in each slab's middle, and followed to the interface along any field there.", "check_against_measurements": {"summary": "The barriers were compared with published measurements on 249 pairs, whatever face was measured and with a pair's two barriers related by its measured gap, and were 0.45 eV off for electrons and 0.53 for holes (root mean square), with the largest misses on wide gaps. Their differences between two substrates under one metal beat predicting none, though for electrons only narrowly without the gaps of over 5 eV, but those between two metals on one substrate didn't: they were 0.44 eV off against 0.38, though 70% of those measured at 0.2 eV or more had the right sign. The works were compared with those of 62 pairs, mostly from liquid drops on ceramics or glass and then raised by 28% (the median by which the solid metals' calculated surface energies exceed their liquids' measured surface tensions), and were 0.76 J/m² too high on average, most of all on nitrides, SiC and diamond, and their differences were worse than predicting none (1.04 against 0.54 J/m²). The dipole is unchecked. Where two metals' barriers were calculated to differ by 0.65 eV or more, the measured difference was typically a third of that, so a ranking of metals is the calculation's, and may not hold in real contacts. The 25 electron barriers that were calculated at 0.6 eV or less, with 1.5 eV or more for holes, were 0.5 eV too low on average. About a fifth of the library was added after this comparison: most of its magnets, ordered alloys and semimetals, every crystal of over 24 atoms, and those with Pr, Nd or a noble gas. Eleven electron barriers with those metals, seven of them Cr's, were then 0.77 eV off, or 0.43 without Cr on BN, which was 2.2 eV too low. Three more were stopped unfinished.", "properties": {"electron barrier": {"bar": "missed, with an error in a change of substrate of 0.63 eV, against a bar of 0.40 and 1.31 for predicting no change", "least_change_taken_as_resolved": "0.65 eV"}, "hole barrier": {"bar": "missed, with an error in a change of substrate of 0.80 eV, against a bar of 0.40 and 1.71 for predicting no change", "least_change_taken_as_resolved": "0.8 eV"}}, "failed": {"a barrier's change between two metals on one substrate": "an error of 0.44 eV, against a bar of 0.40 and 0.38 for predicting no change", "work of separation": "an error in a change of 1.04 J/m², against a bar of 0.45 and 0.54 for predicting no change"}}, "known_limit": "Against measurements of liquid metals on crystals with a gap, this method's works of separation did worse than predicting no change. They are those of ideal, clean faces, and can be many times the measured ones, above all on diamond, SiC and nitrides.", "warnings": ["Only those faces of PdSe that have small cells were tried, so it may have one of lower energy.", "Nothing tests how far the two crystals would react in time, or whether this interface could be grown. Other faces, endings or oxygen contents can give very different values."], "caution": "Some of these results are doubtful; see the notes after them.", "substrate": {"formula": "PdSe", "space_group": "P4_2/mbc", "lattice_lengths_A": [11.649, 11.649, 7.026], "face": "(001)", "cells_in_the_ending": 1, "outer_planes_before_relaxing": "Pd₄, Pd₄Se₈ at 1.7 Å, Se₄ at 1.9 Å (the cut goes through a plane of Pd₈, and leaves it partly filled, with Pd₄)", "on_the_relaxed_bare_face": "each element's outermost atom lies at a depth of 0.0 Å for Pd and 0.5 Å for Se", "hse06_gap_eV": 0.91, "r2scan_rvv10_gap_without_spin_orbit_coupling_eV": 0.36, "spin_orbit_coupling_included": true, "bare_ionisation_energy_eV": 5.88, "bare_electron_affinity_eV": 4.97}, "film": {"formula": "YPt2", "space_group": "Fd-3m", "lattice_lengths_A": [7.633, 7.633, 7.633], "face": "(100)", "cells_in_the_ending": 1, "outer_planes_before_relaxing": "Y, Pt₂ at 1.0 Å, Y at 1.9 Å, Pt₂ at 2.9 Å", "on_the_relaxed_bare_face": "each element's outermost atom lies at a depth of 0.0 Å for Pt and 0.3 Å for Y", "note": "The lattice lengths are the unstrained crystal's, and the bare levels the strained film's.", "bare_work_function_eV": 3.29}, "fit": "5 cells of YPt₂(100) on 1 of PdSe(001), with [01-3] along [100], in 135.7 Å² and 273 atoms; the film is strained by −3.5% and −3.5% in the plane and +4.0% along its normal", "values": {"electron_barrier_eV": 0.1, "hole_barrier_eV": 0.81, "work_of_separation_J_per_m2": 2.76, "shortest_distance_across_A": 2.55, "interface_dipole_eV": -1.77}, "standard_errors": {"work_of_separation_J_per_m2": 0.02, "electron_barrier_eV": 0.2, "hole_barrier_eV": 0.2, "interface_dipole_eV": 0.38, "shortest_distance_across_A": 0.07}, "definitions": {"electron_barrier_eV": "The substrate's conduction edge less the Fermi level.", "hole_barrier_eV": "The Fermi level less the substrate's valence edge.", "work_of_separation_J_per_m2": "The energy to part the interface into two relaxed slabs, with the film still strained.", "shortest_distance_across_A": "The shortest distance between an atom of the substrate and one of the film.", "interface_dipole_eV": "How far joining raises the film's levels against the substrate's, from where a common vacuum level puts them.", "standard_errors": "Rough allowances for tied endings, a field in a slab, charge in r²SCAN's bands or a semimetal's gap on the k-mesh. They aren't statistical, and leave out the method's own error."}, "search": ["the learned potential PET-MAD, with D3's dispersion, relaxed 96 placings of 3 pairs of endings, and has a work of separation of 2.95 J/m² for this one", "PdSe ends, before relaxing and in one cell of its face, in Pd₄, Pd₄Se₈ at 1.7 Å, Se₄ at 1.9 Å (the cut goes through a plane of Pd₈, and leaves it partly filled, with Pd₄)", "YPt₂ ends, before relaxing and in one cell of its face, in Y, Pt₂ at 1.0 Å, Y at 1.9 Å, Pt₂ at 2.9 Å"], "other_endings": ["in the same DFT with YPt₂ ending in Pt, Y at 1.0 Å, Pt₂ at 1.9 Å, Y at 2.9 Å (the cut goes through a plane of Pt₂, and leaves it partly filled, with Pt), which ranks 0.02 J/m² behind: electron barrier 0.09 eV, hole barrier 0.82 eV, dipole −1.14 eV and work of separation 2.79 J/m², with a bare work function of 3.92 eV for YPt₂ and Pt–Se nearest across (its joined cell's furthest atom, of Pd, moved 1.74 Å; less sure, for charge in r²SCAN's own bands, states deep in a bare slab's gap, a rearranged joined cell, a rearranged bare slab and the start of a reaction or of mixing)", "in the same DFT with YPt₂ ending in Pt₂, Y at 1.0 Å, Pt₂ at 1.9 Å, Y at 2.9 Å, which ranks 0.44 J/m² behind: electron barrier 0.12 eV, hole barrier 0.79 eV, dipole −0.60 eV and work of separation 2.42 J/m², with a bare work function of 4.49 eV for YPt₂ and Pt–Se nearest across (its joined cell's furthest atom, of Pd, moved 2.38 Å; less sure, for charge in r²SCAN's own bands, states deep in a bare slab's gap, a rearranged joined cell, a rearranged bare slab and the start of a reaction or of mixing)", "another pair of endings ties with the first, in this ranking or in the potential's alone, so its values could have come first"], "bonding": "shortest distance across 2.55 Å (Pt–Se, the film's atom first); contacts within 1.17 times their covalent radii and 0.7 Å of both atoms' shortest: Pt–Se 0.7 per nm² at 2.55 Å, Pt–Pd 6.6 per nm² at 2.61–2.87 Å, Y–Se 11.8 per nm² at 2.69–3.20 Å, Y–Pd 10.3 per nm² at 2.78–3.26 Å", "structure": {"cell_A": [[11.649, 0.0, 0.0], [0.0, 11.649, 0.0], [0.0, 0.0, 51.2]], "symbols": "Pd Pd Pd Pd Se Se Se Se Pd Pd Pd Pd Se Se Se Se Se Se Se Se Pd Pd Pd Pd Pd Pd Pd Pd Se Se Se Se Pd Pd Pd Pd Se Se Se Se Se Se Se Se Pd Pd Pd Pd Pd Pd Pd Pd Se Se Se Se Pd Pd Pd Pd Se Se Se Se Se Se Se Se Pd Pd Pd Pd Pd Pd Pd Pd Se Se Se Se Pd Pd Pd Pd Se Se Se Se Se Se Se Se Pd Pd Pd Pd Pd Pd Pd Pd Se Se Se Se Pd Pd Pd Pd Se Se Se Se Se Se Se Se Pd Pd Pd Pd Pd Pd Pd Pd Se Se Se Se Pd Pd Pd Pd Se Se Se Se Se Se Se Se Pd Pd Pd Pd Pd Pd Pd Pd Se Se Se Se Pd Pd Pd Pd Se Se Se Se Se Se Se Se Pd Pd Pd Pd Pt Pt Y Pt Pt Y Pt Pt Y Pt Pt Y Pt Pt Y Pt Pt Y Pt Pt Y Pt Pt Y Pt Pt Y Pt Pt Y Pt Pt Y Pt Pt Y Pt Pt Y Pt Pt Y Pt Pt Y Pt Pt Y Pt Pt Y Pt Pt Y Pt Pt Y Pt Pt Y Pt Pt Y Pt Pt Y Pt Pt Y Pt Pt Y Pt Pt Y Pt Pt Y Pt Pt Y Pt Pt Y Pt Pt Y Pt Pt Y Pt Pt Y Pt Pt Y Pt Pt Y Pt Pt Y Pt Pt Y", "substrate_atoms": 168, "positions_from_the_learned_potential_A": [[1.31, 11.26, 6.88], [10.36, 0.35, 6.86], [3.19, 8.98, 7.24], [8.45, 2.61, 7.23], [9.54, 10.09, 8.03], [2.1, 1.54, 8.02], [7.83, 4.78, 7.98], [3.82, 6.82, 8.01], [1.35, 7.05, 8.23], [7.15, 10.22, 8.32], [10.29, 4.55, 8.22], [4.48, 1.41, 8.33], [4.73, 10.58, 8.14], [10.53, 6.95, 7.96], [6.91, 1.04, 8.17], [1.12, 4.65, 7.95], [1.15, 9.5, 8.42], [10.49, 2.1, 8.41], [4.58, 3.84, 8.27], [7.07, 7.78, 8.27], [11.02, 10.09, 9.99], [0.62, 1.55, 9.99], [5.3, 7.3, 9.91], [6.36, 4.33, 9.9], [8.98, 7.45, 9.82], [2.67, 4.2, 9.82], [3.09, 9.99, 9.91], [8.55, 1.65, 9.92], [10.39, 2.06, 11.52], [1.26, 9.58, 11.52], [7.14, 7.87, 11.44], [4.52, 3.78, 11.44], [10.33, 4.51, 11.67], [4.52, 1.33, 11.62], [1.32, 7.13, 11.66], [7.12, 10.32, 11.63], [6.96, 1.12, 11.65], [1.12, 4.69, 11.62], [4.68, 10.52, 11.64], [10.53, 6.96, 11.63], [2.11, 1.28, 11.87], [9.54, 10.37, 11.87], [3.77, 7.1, 11.84], [7.88, 4.55, 11.83], [1.51, 11.12, 13.4], [10.14, 0.53, 13.4], [7.34, 6.35, 13.4], [4.31, 5.3, 13.4], [4.16, 8.95, 13.4], [7.48, 2.7, 13.4], [9.99, 8.52, 13.4], [1.66, 3.13, 13.4], [9.59, 10.37, 14.99], [2.06, 1.28, 14.99], [7.89, 4.54, 14.99], [3.76, 7.1, 14.99], [1.31, 7.14, 15.16], [7.14, 10.33, 15.16], [10.33, 4.51, 15.16], [4.51, 1.31, 15.16], [4.7, 10.52, 15.16], [10.52, 6.95, 15.16], [6.95, 1.12, 15.16], [1.12, 4.7, 15.16], [1.28, 9.59, 15.34], [10.37, 2.06, 15.34], [4.54, 3.76, 15.34], [7.1, 7.89, 15.34], [11.12, 10.14, 16.92], [0.53, 1.51, 16.92], [5.3, 7.34, 16.92], [6.35, 4.31, 16.92], [8.95, 7.48, 16.92], [2.7, 4.16, 16.92], [3.13, 9.99, 16.92], [8.52, 1.66, 16.92], [10.37, 2.06, 18.5], [1.28, 9.59, 18.5], [7.1, 7.89, 18.5], [4.54, 3.76, 18.5], [10.33, 4.51, 18.67], [4.51, 1.31, 18.67], [1.31, 7.14, 18.67], [7.14, 10.33, 18.67], [6.95, 1.12, 18.67], [1.12, 4.7, 18.67], [4.7, 10.52, 18.67], [10.52, 6.95, 18.67], [2.06, 1.28, 18.85], [9.59, 10.37, 18.85], [3.76, 7.1, 18.85], [7.89, 4.54, 18.85], [1.51, 11.12, 20.43], [10.14, 0.53, 20.43], [7.34, 6.35, 20.43], [4.31, 5.3, 20.43], [4.16, 8.95, 20.43], [7.48, 2.7, 20.43], [9.99, 8.52, 20.43], [1.66, 3.13, 20.43], [9.59, 10.37, 22.01], [2.06, 1.28, 22.01], [7.89, 4.54, 22.01], [3.76, 7.1, 22.01], [1.31, 7.14, 22.19], [7.14, 10.33, 22.19], [10.33, 4.51, 22.19], [4.51, 1.31, 22.19], [4.7, 10.52, 22.19], [10.52, 6.95, 22.19], [6.95, 1.12, 22.19], [1.12, 4.7, 22.19], [1.28, 9.59, 22.36], [10.37, 2.06, 22.36], [4.54, 3.76, 22.36], [7.1, 7.89, 22.36], [11.12, 10.14, 23.94], [0.53, 1.51, 23.94], [5.3, 7.34, 23.94], [6.35, 4.31, 23.94], [8.95, 7.48, 23.94], [2.7, 4.16, 23.94], [3.13, 9.99, 23.94], [8.52, 1.66, 23.94], [10.37, 2.02, 25.55], [1.27, 9.61, 25.5], [7.1, 7.84, 25.53], [4.55, 3.72, 25.48], [10.36, 4.47, 25.69], [4.43, 1.29, 25.71], [1.25, 7.12, 25.64], [7.14, 10.3, 25.7], [6.89, 1.1, 25.59], [1.14, 4.65, 25.81], [4.69, 10.49, 25.68], [10.48, 6.93, 25.8], [1.98, 1.34, 25.99], [9.59, 10.33, 25.91], [3.7, 7.03, 25.71], [7.93, 4.57, 25.79], [1.42, 11.1, 27.48], [10.01, 0.49, 27.52], [7.29, 6.29, 27.44], [4.21, 5.27, 27.32], [3.9, 8.87, 27.29], [7.52, 2.66, 27.28], [9.83, 8.46, 27.57], [1.51, 3.1, 27.73], [9.21, 10.35, 29.06], [1.76, 1.23, 29.29], [7.95, 4.38, 28.97], [3.15, 6.98, 28.69], [0.61, 6.73, 28.41], [6.79, 10.38, 28.68], [10.24, 4.44, 29.92], [4.18, 1.32, 28.74], [4.33, 10.54, 29.01], [10.22, 6.95, 30.62], [6.57, 1.14, 28.83], [1.02, 4.5, 29.86], [0.85, 9.25, 29.05], [10.08, 1.93, 29.64], [4.5, 3.79, 29.24], [6.53, 7.95, 29.17], [4.47, 7.4, 30.68], [6.46, 3.23, 30.77], [2.73, 9.81, 30.81], [8.12, 0.7, 30.78], [9.33, 0.01, 44.33], [7.07, 10.52, 44.34], [9.37, 8.76, 43.85], [7.63, 6.43, 42.4], [6.46, 8.76, 42.42], [8.21, 11.09, 41.6], [8.22, 8.19, 40.49], [10.54, 9.35, 40.48], [5.88, 9.93, 39.53], [8.79, 9.93, 38.54], [9.96, 7.6, 38.54], [7.04, 7.6, 37.55], [9.28, 0.04, 36.54], [6.96, 10.51, 36.71], [9.34, 8.82, 35.56], [7.66, 6.51, 34.66], [6.5, 8.85, 34.74], [8.51, 11.29, 33.31], [8.18, 8.45, 32.75], [10.58, 9.3, 32.64], [5.9, 9.96, 31.4], [2.34, 2.34, 44.33], [0.08, 1.2, 44.34], [2.38, 11.09, 43.85], [0.64, 8.76, 42.4], [11.12, 11.09, 42.42], [1.22, 1.77, 41.6], [1.23, 10.52, 40.49], [3.55, 0.03, 40.48], [10.54, 0.61, 39.53], [1.8, 0.61, 38.54], [2.97, 9.93, 38.54], [0.06, 9.93, 37.55], [2.35, 2.29, 36.5], [0.0, 1.15, 36.64], [2.42, 11.1, 35.56], [0.6, 8.78, 34.7], [11.07, 11.09, 34.67], [1.04, 1.72, 33.59], [1.24, 10.59, 32.83], [3.64, 11.5, 32.69], [11.35, 11.29, 30.52], [0.01, 7.0, 44.33], [9.4, 5.86, 44.34], [0.06, 4.1, 43.85], [9.96, 1.77, 42.4], [8.79, 4.1, 42.42], [10.54, 6.43, 41.6], [10.55, 3.53, 40.49], [1.22, 4.69, 40.48], [8.21, 5.27, 39.53], [11.12, 5.27, 38.54], [0.64, 2.94, 38.54], [9.37, 2.94, 37.55], [0.02, 6.96, 36.54], [9.32, 5.85, 36.66], [0.04, 4.15, 35.54], [9.95, 1.85, 34.68], [8.82, 4.17, 34.67], [10.41, 6.39, 33.41], [10.62, 3.61, 32.73], [1.45, 4.35, 32.33], [7.55, 6.18, 30.93], [4.67, 9.33, 44.33], [2.41, 8.19, 44.34], [4.71, 6.43, 43.85], [2.97, 4.1, 42.4], [1.8, 6.43, 42.42], [3.55, 8.76, 41.6], [3.56, 5.86, 40.49], [5.88, 7.02, 40.48], [1.23, 7.6, 39.53], [4.13, 7.6, 38.54], [5.3, 5.27, 38.54], [2.38, 5.27, 37.55], [4.63, 9.36, 36.53], [2.39, 8.04, 36.52], [4.68, 6.41, 35.57], [2.87, 4.14, 34.63], [1.54, 6.38, 34.31], [3.43, 8.68, 33.5], [3.63, 5.83, 32.69], [5.82, 7.16, 32.87], [1.43, 7.17, 31.08], [7.0, 4.67, 44.33], [4.74, 3.53, 44.34], [7.04, 1.77, 43.85], [5.3, 11.09, 42.4], [4.13, 1.77, 42.42], [5.88, 4.1, 41.6], [5.89, 1.2, 40.49], [8.21, 2.36, 40.48], [3.55, 2.94, 39.53], [6.46, 2.94, 38.54], [7.63, 0.61, 38.54], [4.71, 0.61, 37.55], [6.99, 4.68, 36.53], [4.66, 3.49, 36.57], [7.03, 1.78, 35.5], [5.38, 11.2, 34.67], [4.11, 1.84, 34.44], [5.93, 4.17, 33.45], [5.99, 1.14, 32.57], [8.2, 2.54, 32.72], [3.52, 2.51, 31.39]], "relaxed_positions_A": [[1.31, 11.26, 6.88], [10.36, 0.35, 6.86], [3.19, 8.98, 7.24], [8.45, 2.61, 7.23], [9.54, 10.09, 8.03], [2.1, 1.54, 8.02], [7.83, 4.78, 7.98], [3.82, 6.82, 8.01], [1.35, 7.05, 8.23], [7.15, 10.22, 8.32], [10.29, 4.55, 8.22], [4.48, 1.41, 8.33], [4.73, 10.58, 8.14], [10.53, 6.95, 7.96], [6.91, 1.04, 8.17], [1.12, 4.65, 7.95], [1.15, 9.5, 8.42], [10.49, 2.1, 8.41], [4.58, 3.84, 8.27], [7.07, 7.78, 8.27], [11.02, 10.09, 9.99], [0.62, 1.55, 9.99], [5.3, 7.3, 9.91], [6.36, 4.33, 9.9], [8.98, 7.45, 9.82], [2.67, 4.2, 9.82], [3.09, 9.99, 9.91], [8.55, 1.65, 9.92], [10.39, 2.06, 11.52], [1.26, 9.58, 11.52], [7.14, 7.87, 11.44], [4.52, 3.78, 11.44], [10.33, 4.51, 11.67], [4.52, 1.33, 11.62], [1.32, 7.13, 11.66], [7.12, 10.32, 11.63], [6.96, 1.12, 11.65], [1.12, 4.69, 11.62], [4.68, 10.52, 11.64], [10.53, 6.96, 11.63], [2.11, 1.28, 11.87], [9.54, 10.37, 11.87], [3.77, 7.1, 11.84], [7.88, 4.55, 11.83], [1.51, 11.12, 13.4], [10.14, 0.53, 13.4], [7.34, 6.35, 13.4], [4.31, 5.3, 13.4], [4.16, 8.95, 13.4], [7.48, 2.7, 13.4], [9.99, 8.52, 13.4], [1.66, 3.13, 13.4], [9.59, 10.37, 14.99], [2.06, 1.28, 14.99], [7.89, 4.54, 14.99], [3.76, 7.1, 14.99], [1.31, 7.14, 15.16], [7.14, 10.33, 15.16], [10.33, 4.51, 15.16], [4.51, 1.31, 15.16], [4.7, 10.52, 15.16], [10.52, 6.95, 15.16], [6.95, 1.12, 15.16], [1.12, 4.7, 15.16], [1.28, 9.59, 15.34], [10.37, 2.06, 15.34], [4.54, 3.76, 15.34], [7.1, 7.89, 15.34], [11.12, 10.14, 16.92], [0.53, 1.51, 16.92], [5.3, 7.34, 16.92], [6.35, 4.31, 16.92], [8.95, 7.48, 16.92], [2.7, 4.16, 16.92], [3.13, 9.99, 16.92], [8.52, 1.66, 16.92], [10.37, 2.06, 18.5], [1.28, 9.59, 18.5], [7.1, 7.89, 18.5], [4.54, 3.76, 18.5], [10.33, 4.51, 18.67], [4.51, 1.31, 18.67], [1.31, 7.14, 18.67], [7.14, 10.33, 18.67], [6.95, 1.12, 18.67], [1.12, 4.7, 18.67], [4.7, 10.52, 18.67], [10.52, 6.95, 18.67], [2.06, 1.28, 18.85], [9.59, 10.37, 18.85], [3.76, 7.1, 18.85], [7.89, 4.54, 18.85], [1.51, 11.12, 20.43], [10.14, 0.53, 20.43], [7.34, 6.35, 20.43], [4.31, 5.3, 20.43], [4.16, 8.95, 20.43], [7.48, 2.7, 20.43], [9.99, 8.52, 20.43], [1.66, 3.13, 20.43], [9.59, 10.37, 22.01], [2.06, 1.28, 22.01], [7.89, 4.54, 22.01], [3.76, 7.1, 22.01], [1.31, 7.14, 22.19], [7.14, 10.33, 22.19], [10.33, 4.51, 22.19], [4.51, 1.31, 22.19], [4.7, 10.52, 22.19], [10.52, 6.95, 22.19], [6.95, 1.12, 22.19], [1.12, 4.7, 22.19], [1.28, 9.59, 22.36], [10.37, 2.06, 22.36], [4.54, 3.76, 22.36], [7.1, 7.89, 22.36], [11.12, 10.14, 23.94], [0.53, 1.51, 23.94], [5.3, 7.34, 23.94], [6.35, 4.31, 23.94], [8.95, 7.48, 23.94], [2.7, 4.16, 23.94], [3.13, 9.99, 23.94], [8.52, 1.66, 23.94], [10.36, 2.0, 25.56], [1.27, 9.59, 25.49], [7.11, 7.84, 25.53], [4.54, 3.71, 25.48], [10.36, 4.46, 25.67], [4.44, 1.29, 25.73], [1.25, 7.1, 25.6], [7.13, 10.29, 25.72], [6.89, 1.07, 25.59], [1.14, 4.64, 25.81], [4.69, 10.48, 25.68], [10.49, 6.9, 25.77], [1.99, 1.35, 25.98], [9.58, 10.29, 25.93], [3.69, 7.03, 25.7], [7.94, 4.53, 25.79], [1.41, 11.09, 27.44], [9.99, 0.48, 27.54], [7.33, 6.26, 27.43], [4.21, 5.27, 27.33], [3.9, 8.86, 27.29], [7.53, 2.61, 27.29], [9.88, 8.4, 27.55], [1.5, 3.11, 27.72], [9.26, 10.27, 29.01], [1.77, 1.21, 29.21], [8.02, 4.36, 28.96], [3.15, 6.98, 28.69], [0.54, 6.91, 28.38], [6.84, 10.35, 28.76], [10.28, 4.39, 30.02], [4.23, 1.29, 28.78], [4.35, 10.51, 29.01], [10.19, 6.9, 30.62], [6.63, 1.11, 28.91], [1.07, 4.51, 29.9], [0.9, 9.32, 29.1], [10.07, 1.87, 29.7], [4.54, 3.76, 29.21], [6.52, 7.91, 29.1], [4.48, 7.4, 30.71], [6.42, 3.25, 30.86], [2.79, 9.83, 30.87], [8.11, 0.69, 30.91], [9.36, 0.04, 44.4], [7.1, 10.55, 44.41], [9.4, 8.78, 43.92], [7.66, 6.45, 42.48], [6.49, 8.78, 42.49], [8.24, 11.12, 41.68], [8.24, 8.21, 40.56], [10.57, 9.37, 40.55], [5.91, 9.96, 39.6], [8.82, 9.96, 38.62], [9.98, 7.63, 38.61], [7.07, 7.62, 37.62], [9.27, 0.04, 36.57], [6.95, 10.49, 36.8], [9.38, 8.81, 35.62], [7.66, 6.57, 34.75], [6.55, 8.95, 34.7], [8.47, 11.29, 33.46], [8.2, 8.38, 32.72], [10.53, 9.38, 32.78], [5.91, 9.99, 31.45], [2.37, 2.37, 44.4], [0.11, 1.23, 44.41], [2.41, 11.11, 43.92], [0.67, 8.78, 42.48], [11.15, 11.11, 42.49], [1.25, 1.8, 41.68], [1.25, 10.54, 40.56], [3.58, 0.05, 40.55], [10.57, 0.64, 39.6], [1.83, 0.64, 38.62], [2.99, 9.96, 38.61], [0.08, 9.95, 37.62], [2.32, 2.31, 36.52], [-0.04, 1.18, 36.76], [2.45, 11.13, 35.64], [0.62, 8.8, 34.74], [11.15, 11.14, 34.77], [1.09, 1.75, 33.67], [1.25, 10.6, 32.87], [3.63, 11.54, 32.76], [11.37, 11.27, 30.62], [0.04, 7.03, 44.4], [9.43, 5.89, 44.41], [0.08, 4.12, 43.92], [9.99, 1.79, 42.48], [8.82, 4.12, 42.49], [10.57, 6.46, 41.68], [10.57, 3.55, 40.56], [1.25, 4.71, 40.55], [8.24, 5.3, 39.6], [11.15, 5.3, 38.62], [0.66, 2.97, 38.61], [9.4, 2.97, 37.62], [0.03, 6.99, 36.6], [9.32, 5.85, 36.75], [0.04, 4.19, 35.6], [9.97, 1.89, 34.74], [8.82, 4.22, 34.7], [10.4, 6.37, 33.4], [10.62, 3.58, 32.75], [1.48, 4.32, 32.4], [7.49, 6.15, 30.89], [4.7, 9.36, 44.4], [2.44, 8.22, 44.41], [4.74, 6.45, 43.92], [3.0, 4.12, 42.48], [1.83, 6.45, 42.49], [3.58, 8.79, 41.68], [3.58, 5.88, 40.56], [5.91, 7.04, 40.55], [1.25, 7.63, 39.6], [4.16, 7.63, 38.62], [5.32, 5.3, 38.61], [2.41, 5.29, 37.62], [4.64, 9.34, 36.53], [2.39, 8.04, 36.61], [4.71, 6.43, 35.64], [2.92, 4.24, 34.73], [1.45, 6.37, 34.31], [3.44, 8.71, 33.59], [3.58, 5.93, 32.75], [5.84, 7.14, 32.92], [1.44, 7.18, 31.08], [7.03, 4.7, 44.4], [4.77, 3.56, 44.41], [7.07, 1.79, 43.92], [5.33, 11.11, 42.48], [4.16, 1.79, 42.49], [5.91, 4.13, 41.68], [5.91, 1.22, 40.56], [8.24, 2.38, 40.55], [3.58, 2.97, 39.6], [6.49, 2.97, 38.62], [7.65, 0.64, 38.61], [4.74, 0.64, 37.62], [6.98, 4.7, 36.57], [4.66, 3.48, 36.68], [7.02, 1.84, 35.56], [5.38, 11.26, 34.76], [4.09, 1.91, 34.48], [5.92, 4.19, 33.5], [5.98, 1.17, 32.65], [8.19, 2.55, 32.81], [3.49, 2.51, 31.36]], "largest_force_eV_per_A": 0.055}, "notes_on_the_results": {"warnings": ["Alone, the slab of PdSe has states deep in its gap, as a face that isn't fully reconstructed does. Its bare levels, the dipole and the work may therefore be far from a real surface's, and so may the line-up where the crystals hardly bond.", "The Fermi level has reached r²SCAN's own conduction band, whose carriers hold it back, so the barriers are less sure. The edges are read just behind the relaxed atoms.", "The joined cell has rearranged, moving an atom of Se in PdSe by 1.4 Å and an atom of Y in YPt₂ by 1.7 Å, and another search could end elsewhere.", "The crystals have begun to react or mix, and the values include that. These atoms have lost at least half of their shortest bonds to their own crystal, and are bonded to the other: 1 Y of YPt₂ (from Pt to Se).", "Alone, the slab of PdSe has rearranged, moving an atom of Pd by 2.0 Å. Its bare levels are that slab's, and the work is measured against it.", "Alone, the slab of YPt₂ has rearranged, moving an atom of Pt by 3.5 Å. Its bare levels are that slab's, and the work is measured against it."]}, "run_times": ["structure search with the learned potential PET-MAD and D3 (273 atoms): 1,135 s on 16 vCPUs (AMD EPYC).", "r²SCAN+rVV10 potentials and edges of a bulk crystal in our DFT code (48 atoms): 15 s on 16 vCPUs (AMD EPYC).", "HSE06 band edges of a bulk crystal in our DFT code (48 atoms): 32 s on 60 vCPUs (AMD EPYC).", "r²SCAN+rVV10 relaxation of a slab in our DFT code, 3 runs (273 atoms): 855 to 1,012 s each on 60 vCPUs (AMD EPYC, Intel Xeon).", "r²SCAN+rVV10 single point of a slab in our DFT code, 3 runs (273 atoms): 290 to 343 s each on 60 vCPUs (Intel Xeon).", "r²SCAN+rVV10 relaxation of a slab in our DFT code, 4 runs (105 to 168 atoms): 248 to 1,482 s each on 16 vCPUs (AMD EPYC).", "r²SCAN+rVV10 single point of a slab in our DFT code, 4 runs (105 to 168 atoms): 74 to 196 s each on 16 vCPUs (AMD EPYC).", "r²SCAN+rVV10 relaxation of a slab in our DFT code, with no result as it stopped with an error, 6 runs: 439 to 614 s each on 16 vCPUs (AMD EPYC, Intel Xeon).", "r²SCAN+rVV10 single point of a slab in our DFT code, with no result as it stopped with an error, 6 runs: 537 to 968 s each on 16 vCPUs (AMD EPYC, Intel Xeon)."]}